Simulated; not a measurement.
{"series": "Interstitial C at the dislocations of Cu", "what_changes": "the dislocation", "about": "These values are gathered from the members' own records, and the series may have further members that aren't given here. A pair of members is compared in the methods that have both. The methods disagree on it if two put it in opposite orders, each by more than any stated margin, and it's otherwise too close to tell if one is within that margin. Signs are counted likewise. A percentage is null where the mean size is within the margin. Agreement between methods doesn't show that they're right.", "quantities": [{"quantity": "the binding energy at the best place found, in eV (positive for attraction)", "methods_and_checks": ["Plane-wave PAW DFT, on periodic arrays of dislocations 1 to 4 nm apart. PBEsol relaxed the structures, or RPBE those of Fe, Co and Ni, and the other methods are single points. This kind of calculation narrowly missed its check against measurements. r²SCAN gave 9 of 13 bindings within a factor of 1.5 (median error 18%), while H in Al, N in Fe, O in Ta and Ag in Al were 36 to 70% too weak. Differences between like cases had 13 of 16 signs right, but a median error of 53%, where 50% was allowed. That covers only the hosts Al, Fe, Ni, Cu, Ag, Ta and W."], "members": [{"member": "1/2⟨110⟩ 60° dislocation"}, {"member": "1/2⟨110⟩ edge dislocation", "PBEsol": 0.4}]}]}